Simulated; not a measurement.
{"series": "Pairs of Li on a site of Ga with a defect on a site of Ga in wurtzite GaN, at the charge -1", "what_changes": "the partner", "about": "These values are gathered from the members' own records, and the series may have further members that aren't given here. A pair of members is compared in the methods that have both. The methods disagree on it if two put it in opposite orders, each by more than any stated margin, and it's otherwise too close to tell if one is within that margin. Signs are counted likewise. A percentage is null where the mean size is within the margin. Agreement between methods doesn't show that they're right.", "quantities": [{"quantity": "the relaxation volume with the Fermi level tied to the valence band's edge, in Å³", "methods_and_checks": ["Plane-wave PAW DFT, from supercells' stresses, with each method on its own lattice. Against measurements, and as a share of their mean size, HSE06 missed the volumes of 12 dopants in Si, Ge, GaAs and diamond by 20% on average, the pressure shifts of 16 levels in Si, Ge, GaAs and InP by 19%, and the traceless dipoles of 6 defects in Si and diamond by 26%, with every clear sign right. Most of those levels' shifts are largely the band's own. No other host was checked, and so no oxide or nitride."], "members": [{"member": "B on a site of Ga", "HSE06": -10.4, "DD-r²SCAN": -10.0, "r²SCAN": -10.9}, {"member": "Fe on a site of Ga", "HSE06": 2.1, "DD-r²SCAN": 2.4, "r²SCAN": 0.7}, {"member": "Ge on a site of Ga", "HSE06": -0.4, "DD-r²SCAN": -0.4, "r²SCAN": -0.6, "HSEsol": -0.4}, {"member": "Mg on a site of Ga", "HSE06": 6.4, "DD-r²SCAN": 6.3, "r²SCAN": 4.8}, {"member": "Mn on a site of Ga", "HSE06": 0.6, "DD-r²SCAN": 0.8, "r²SCAN": 0.2}, {"member": "Si on a site of Ga", "HSE06": -4.5, "DD-r²SCAN": -4.4, "r²SCAN": -4.7}, {"member": "Sn on a site of Ga", "HSE06": 6.8, "DD-r²SCAN": 6.8, "r²SCAN": 6.8}, {"member": "Zn on a site of Ga", "HSE06": 5.1, "DD-r²SCAN": 4.9, "r²SCAN": 3.1}], "agreement": {"margin": 0.7, "all methods": {"on_each_member's_sign": {"agree": 5, "disagree": 0, "too_close_to_tell": 3}, "on_each_pair's_order": {"agree": 26, "disagree": 0, "too_close_to_tell": 2}}, "DD-r²SCAN against HSE06": {"on_each_member's_sign": {"agree": 6, "disagree": 0, "too_close_to_tell": 2}, "on_each_pair's_order": {"agree": 27, "disagree": 0, "too_close_to_tell": 1}, "mean_difference": 0.0875, "mean_absolute_difference_as_percent_of_the_mean_size": 3.6, "mean_absolute_difference_in_changes_between_members_as_percent_of_their_mean_size": 3.6}, "r²SCAN against HSE06": {"on_each_member's_sign": {"agree": 5, "disagree": 0, "too_close_to_tell": 3}, "on_each_pair's_order": {"agree": 26, "disagree": 0, "too_close_to_tell": 2}, "mean_difference": -0.788, "mean_absolute_difference_as_percent_of_the_mean_size": 17.4, "mean_absolute_difference_in_changes_between_members_as_percent_of_their_mean_size": 12.8}}}]}